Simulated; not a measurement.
{"formula": "Y2Mg7", "space_group": "Cmcm", "property": "Bader charges", "method": {"name": "r²SCAN, with Bader's analysis of the density", "program": "our DFT code", "known_error": "In our tests on over 100 crystals, our DFT code's and VASP's mean charges of an element differed by 0.01 e in the median, and by about 0.3 e at most, in perchlorates, where our DFT code's match a calculation with all the electrons."}, "notes": ["A Bader charge is not an oxidation state: in a salt it's usually smaller, and in an alloy it also counts how the atoms share the space.", "Our own script averages the atoms' charges, and gives any maximum of the density on a bond between two like atoms of a non-metal or metalloid to those atoms.", "Electrons between the atoms, as in an electride, count as an atom's unless the density has a maximum there."], "caution": "Some of these results are doubtful; see the notes after them.", "structure": {"cell": {"a": 10.084, "b": 5.932, "c": 14.968}, "sites": [["Y", "8f", 0, 0.1622, 0.1241], ["Mg", "4c", 0, 0.6664, 0.25], ["Mg", "8g", 0.2482, 0.4136, 0.25], ["Mg", "16h", 0.1614, 0.3297, 0.5756]], "relaxed_in": "r²SCAN", "starting_structure": "a guess, made by putting other elements into another crystal's structure, and relaxing or resizing it with learned potentials"}, "values": {"mean_charges_e": {"Y": 1.17, "Mg": null}, "mean_basin_volumes_Å3": {"Y": 23.4, "Mg": 20.6}, "electrons_outside_the_atoms_per_formula_unit": null}, "ground_state": {"method": "r²SCAN", "program": "our DFT code", "energy_above_hull_meV_per_atom": 0, "magnetic_order": "none"}, "notes_on_the_results": {"notes": ["The density has maxima away from the nuclei, whose 3.51 electrons per formula unit belong to no atom.", "Some are so faint that a small change of the density could remove them. Mg has +0.17 e with them and about −0.33 without, so its charge is not settled.", "The basins leave out 15% of the cell, where the density is under 0.001 electrons per bohr³ or belongs to no atom.", "The remaining notes are on the crystal's structure and ground state.", "Learned potentials relaxed some other structures of this formula and put them higher, and DFT didn't calculate them, so one may still be lower."]}, "run_times": {"this_property": ["Our DFT code, r²SCAN single point with Bader charges (18 atoms, 252 k-points): 37 s on 16 vCPUs (AMD EPYC)."]}}